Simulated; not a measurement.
{"material": "P-3m1 Sc₂C(10-10) on P3₂21 SiO₂(10-10)", "family": "metals on semiconductors and insulators", "design": {"substrate": "SiO2", "film": "Sc2C", "fit": 1}, "method": "One abrupt interface between two stoichiometric slabs in vacuum, at 0 K, with the film strained to the substrate. Indices are on the axes of each space group's standard setting. Each crystal was relaxed beforehand in r²SCAN+rVV10 in VASP. The learned potential PET-MAD ranked its faces and endings, and with D3 chose the arrangement, and but for magnetic metals and some other magnets set the film's thinning and inner displacements and each slab's far face, which DFT holds as they are. r²SCAN+rVV10 in our DFT code (PAW, 480 eV, dipole correction) relaxed up to 6 Å on each side of the interface, and the same atoms of each slab alone, for up to three pairs of endings. The values are those of the pair with the highest work of separation less the cost of its two cuts, which is the potential's less what the bare slabs gain in DFT. That pair's bare substrate is then looked up in a table, made once beforehand, of the slabs that this library's calculations relaxed for the same cut of that face. The lowest in the same cell and on the same k-mesh is taken, unless one on another mesh, or in a smaller cell that tiles this one, is clearly lower. Any with more paired anions is passed over. The table's slab is run as it stands, in this cell and on this k-mesh, and here it's 1.45 J/m² lower than the search's own. So the work of separation, the substrate's bare levels and the dipole are that slab's. The bare film is the search's own, and may not be its lowest. The field that carries the joined cell's band edges to the interface is still fitted with the search's own slab. Band edges are those of the unstrained bulk crystals in HSE06, plus any spin–orbit shift, lined up by the atoms' potentials in each slab's middle, and followed to the interface along any field there.", "check_against_measurements": {"summary": "The barriers were compared with published measurements on 249 pairs, whatever face was measured and with a pair's two barriers related by its measured gap, and were 0.45 eV off for electrons and 0.53 for holes (root mean square), with the largest misses on wide gaps. Their differences between two substrates under one metal beat predicting none, though for electrons only narrowly without the gaps of over 5 eV, but those between two metals on one substrate didn't: they were 0.44 eV off against 0.38, though 70% of those measured at 0.2 eV or more had the right sign. The works were compared with those of 62 pairs, mostly from liquid drops on ceramics or glass and then raised by 28% (the median by which the solid metals' calculated surface energies exceed their liquids' measured surface tensions), and were 0.76 J/m² too high on average, most of all on nitrides, SiC and diamond, and their differences were worse than predicting none (1.04 against 0.54 J/m²). The dipole is unchecked. Where two metals' barriers were calculated to differ by 0.65 eV or more, the measured difference was typically a third of that, so a ranking of metals is the calculation's, and may not hold in real contacts. The 25 electron barriers that were calculated at 0.6 eV or less, with 1.5 eV or more for holes, were 0.5 eV too low on average. About a fifth of the library was added after this comparison: most of its magnets, ordered alloys and semimetals, every crystal of over 24 atoms, and those with Pr, Nd or a noble gas. Eleven electron barriers with those metals, seven of them Cr's, were then 0.77 eV off, or 0.43 without Cr on BN, which was 2.2 eV too low. Three more were stopped unfinished.", "properties": {"electron barrier": {"bar": "missed, with an error in a change of substrate of 0.63 eV, against a bar of 0.40 and 1.31 for predicting no change", "least_change_taken_as_resolved": "0.65 eV"}, "hole barrier": {"bar": "missed, with an error in a change of substrate of 0.80 eV, against a bar of 0.40 and 1.71 for predicting no change", "least_change_taken_as_resolved": "0.8 eV"}}, "failed": {"a barrier's change between two metals on one substrate": "an error of 0.44 eV, against a bar of 0.40 and 0.38 for predicting no change", "work of separation": "an error in a change of 1.04 J/m², against a bar of 0.45 and 0.54 for predicting no change"}}, "known_limit": "Against measurements of liquid metals on crystals with a gap, this method's works of separation did worse than predicting no change. They are those of ideal, clean faces, and can be many times the measured ones, above all on diamond, SiC and nitrides.", "warnings": ["Nothing tests how far the two crystals would react in time, or whether this interface could be grown. Other faces, endings or oxygen contents can give very different values."], "caution": "Some of these results are doubtful; see the notes after them.", "substrate": {"formula": "SiO2", "space_group": "P3_221", "lattice_lengths_A": [4.874, 4.874, 5.383], "face": "(10-10)", "cells_in_the_ending": 1, "outer_planes_before_relaxing": "O, Si at 0.6 Å, O at 1.1 Å, O at 1.7 Å", "on_the_relaxed_bare_face": "each element's outermost atom lies at a depth of 0.0 Å for O and 0.8 Å for Si", "hse06_gap_eV": 7.86, "r2scan_rvv10_gap_without_spin_orbit_coupling_eV": 6.59, "spin_orbit_coupling_included": false, "bare_ionisation_energy_eV": 9.51, "bare_electron_affinity_eV": 1.65}, "film": {"formula": "Sc2C", "space_group": "P-3m1", "lattice_lengths_A": [3.322, 3.322, 5.645], "face": "(10-10)", "cells_in_the_ending": 1, "outer_planes_before_relaxing": "Sc, C at 1.0 Å, Sc at 1.9 Å, Sc at 2.9 Å", "on_the_relaxed_bare_face": "each element's outermost atom lies at a depth of 0.0 Å for Sc and 0.8 Å for C", "note": "The lattice lengths are the unstrained crystal's, and the bare levels the strained film's.", "bare_work_function_eV": 2.91}, "fit": "3 cells of Sc₂C(10-10) on 2 of SiO₂(10-10), with [0001] along [0001], in 52.5 Å² and 126 atoms; the film is strained by −2.2% and −4.7% in the plane and +1.3% along its normal", "values": {"electron_barrier_eV": 1.84, "hole_barrier_eV": 6.03, "work_of_separation_J_per_m2": 2.5, "shortest_distance_across_A": 1.8, "interface_dipole_eV": -0.57}, "standard_errors": {}, "definitions": {"electron_barrier_eV": "The substrate's conduction edge less the Fermi level.", "hole_barrier_eV": "The Fermi level less the substrate's valence edge.", "work_of_separation_J_per_m2": "The energy to part the interface into two relaxed slabs, with the film still strained.", "shortest_distance_across_A": "The shortest distance between an atom of the substrate and one of the film.", "interface_dipole_eV": "How far joining raises the film's levels against the substrate's, from where a common vacuum level puts them."}, "search": ["the learned potential PET-MAD, with D3's dispersion, relaxed 32 placings of 2 pairs of endings, and has a work of separation of 4.00 J/m² for this one, against its own bare slabs", "SiO₂ ends, before relaxing and in one cell of its face, in O, Si at 0.6 Å, O at 1.1 Å, O at 1.7 Å", "Sc₂C ends, before relaxing and in one cell of its face, in Sc, C at 1.0 Å, Sc at 1.9 Å, Sc at 2.9 Å"], "other_endings": ["with SiO₂ ending in O, SiO at 0.7 Å, SiO at 1.2 Å, O at 1.9 Å, the search's own cells rank 0.33 J/m² behind in the same DFT, and that pair was taken no further"], "bonding": "shortest distance across 1.80 Å (C–Si, the film's atom first); contacts within 1.17 times their covalent radii and 0.7 Å of both atoms' shortest: C–Si 3.8 per nm² at 1.80–1.88 Å, Sc–O 15.2 per nm² at 1.99–2.56 Å", "structure": {"cell_A": [[0.0, 5.383, 0.0], [-9.748, 0.0, 0.0], [0.0, 0.0, 44.8]], "symbols": "O O Si Si O O O Si O O O Si Si O O O Si O O O Si Si O O O Si O O O Si Si O O O Si O O O Si Si O O O Si O O O Si Si O O O Si O O O Si Si O O O Si O O O Si Si O O O Si O O O Si Si O O O Si O O O Si Si O O O Si O Sc C Sc Sc C Sc Sc C Sc Sc C Sc Sc C Sc Sc C Sc Sc C Sc Sc C Sc Sc C Sc Sc C Sc Sc C Sc Sc C Sc", "substrate_atoms": 90, "positions_from_the_learned_potential_A": [[-3.89, 3.95, 6.74], [-2.12, 0.76, 6.98], [-1.04, 1.58, 7.74], [-3.41, 5.16, 7.53], [-9.34, 1.03, 7.83], [-1.32, 2.8, 8.69], [-2.9, 4.86, 9.09], [-2.24, 3.59, 9.79], [-3.25, 2.47, 10.36], [-1.3, 4.16, 10.97], [-0.34, 1.18, 11.5], [-3.75, 1.8, 11.74], [-1.31, 0.0, 12.04], [-2.78, 0.6, 12.27], [-3.77, 2.98, 12.84], [-0.76, 4.78, 13.43], [-4.7, 3.59, 14.0], [-0.76, 2.4, 14.57], [-3.77, 4.19, 15.17], [-2.78, 1.19, 15.74], [-1.31, 1.79, 15.96], [-3.74, 0.0, 16.26], [-0.35, 0.6, 16.49], [-1.33, 2.98, 17.06], [-3.2, 4.78, 17.65], [-2.26, 3.59, 18.22], [-3.2, 2.4, 18.79], [-1.33, 4.19, 19.39], [-0.35, 1.19, 19.96], [-3.74, 1.79, 20.18], [-1.31, 0.0, 20.48], [-2.78, 0.6, 20.71], [-3.77, 2.98, 21.28], [-0.76, 4.79, 21.89], [-4.71, 3.59, 22.4], [-0.57, 2.62, 23.35], [-3.81, 4.11, 23.63], [-2.53, 0.97, 23.88], [-1.28, 1.78, 24.51], [-3.56, 5.35, 24.58], [-0.18, 0.69, 25.14], [-1.81, 2.51, 25.84], [-2.99, 4.86, 26.04], [-2.53, 3.39, 27.19], [-3.93, 2.5, 27.4], [-8.76, 3.95, 6.74], [-7.0, 0.76, 6.98], [-5.91, 1.58, 7.74], [-8.28, 5.16, 7.53], [-4.47, 1.03, 7.83], [-6.19, 2.8, 8.69], [-7.78, 4.86, 9.09], [-7.11, 3.59, 9.79], [-8.12, 2.47, 10.36], [-6.18, 4.16, 10.97], [-5.22, 1.18, 11.5], [-8.62, 1.8, 11.74], [-6.18, 0.0, 12.04], [-7.66, 0.6, 12.27], [-8.64, 2.98, 12.84], [-5.64, 4.78, 13.43], [-9.57, 3.59, 14.0], [-5.64, 2.4, 14.57], [-8.64, 4.19, 15.17], [-7.66, 1.19, 15.74], [-6.18, 1.79, 15.96], [-8.62, 0.0, 16.26], [-5.22, 0.6, 16.49], [-6.2, 2.98, 17.06], [-8.07, 4.78, 17.65], [-7.14, 3.59, 18.22], [-8.07, 2.4, 18.79], [-6.2, 4.19, 19.39], [-5.22, 1.19, 19.96], [-8.62, 1.79, 20.18], [-6.18, 0.0, 20.48], [-7.66, 0.6, 20.71], [-8.64, 2.98, 21.28], [-5.65, 4.79, 21.9], [-9.49, 3.69, 22.45], [-5.58, 2.36, 23.01], [-8.49, 4.44, 23.5], [-7.49, 1.37, 24.35], [-5.99, 1.93, 24.48], [-8.45, 0.12, 24.68], [-4.94, 0.76, 25.06], [-5.94, 3.16, 25.52], [-7.82, 4.87, 26.03], [-6.76, 3.79, 26.8], [-7.75, 2.64, 27.37], [-2.86, 3.23, 38.06], [-4.49, 4.35, 37.24], [-6.11, 0.27, 36.34], [-4.48, 3.26, 35.27], [-2.85, 4.55, 34.36], [-4.48, 0.38, 33.39], [-2.84, 3.36, 32.37], [-4.49, 4.57, 31.37], [-6.07, 0.46, 30.48], [-4.48, 3.45, 29.34], [-2.86, 4.83, 28.59], [-4.37, 0.53, 27.44], [-6.11, 3.23, 38.06], [-7.74, 4.35, 37.24], [-9.36, 0.27, 36.34], [-7.73, 3.26, 35.27], [-6.1, 4.55, 34.36], [-7.73, 0.38, 33.39], [-6.11, 3.35, 32.32], [-7.71, 4.64, 31.4], [-9.37, 0.62, 30.64], [-7.83, 3.56, 29.43], [-6.12, 4.74, 28.21], [-7.84, 0.74, 27.82], [-9.36, 3.23, 38.06], [-1.24, 4.35, 37.24], [-2.86, 0.27, 36.34], [-1.23, 3.26, 35.27], [-9.35, 4.55, 34.36], [-1.23, 0.38, 33.39], [-9.35, 3.4, 32.38], [-1.25, 4.65, 31.49], [-2.88, 0.51, 30.56], [-1.16, 3.6, 29.51], [-9.46, 5.06, 28.68], [-1.24, 0.62, 27.55]], "relaxed_positions_A": [[-3.89, 3.95, 6.74], [-2.12, 0.76, 6.98], [-1.04, 1.58, 7.74], [-3.41, 5.16, 7.53], [-9.34, 1.03, 7.83], [-1.32, 2.8, 8.69], [-2.9, 4.86, 9.09], [-2.24, 3.59, 9.79], [-3.25, 2.47, 10.36], [-1.3, 4.16, 10.97], [-0.34, 1.18, 11.5], [-3.75, 1.8, 11.74], [-1.31, 0.0, 12.04], [-2.78, 0.6, 12.27], [-3.77, 2.98, 12.84], [-0.76, 4.78, 13.43], [-4.7, 3.59, 14.0], [-0.76, 2.4, 14.57], [-3.77, 4.19, 15.17], [-2.78, 1.19, 15.74], [-1.31, 1.79, 15.96], [-3.74, 0.0, 16.26], [-0.35, 0.6, 16.49], [-1.33, 2.98, 17.06], [-3.2, 4.78, 17.65], [-2.26, 3.59, 18.22], [-3.2, 2.4, 18.79], [-1.33, 4.19, 19.39], [-0.35, 1.19, 19.96], [-3.74, 1.79, 20.18], [-1.31, 0.0, 20.48], [-2.78, 0.6, 20.71], [-3.77, 2.98, 21.28], [-0.76, 4.77, 21.87], [-4.66, 3.64, 22.43], [-0.5, 2.66, 23.42], [-3.7, 4.24, 23.56], [-2.6, 1.25, 23.82], [-1.3, 1.87, 24.57], [-3.57, 5.53, 24.53], [-0.25, 0.66, 25.1], [-1.75, 2.73, 25.87], [-2.93, 5.2, 25.94], [-2.5, 2.49, 27.44], [-4.11, 2.06, 27.33], [-8.76, 3.95, 6.74], [-7.0, 0.76, 6.98], [-5.91, 1.58, 7.74], [-8.28, 5.16, 7.53], [-4.47, 1.03, 7.83], [-6.19, 2.8, 8.69], [-7.78, 4.86, 9.09], [-7.11, 3.59, 9.79], [-8.12, 2.47, 10.36], [-6.18, 4.16, 10.97], [-5.22, 1.18, 11.5], [-8.62, 1.8, 11.74], [-6.18, 0.0, 12.04], [-7.66, 0.6, 12.27], [-8.64, 2.98, 12.84], [-5.64, 4.78, 13.43], [-9.57, 3.59, 14.0], [-5.64, 2.4, 14.57], [-8.64, 4.19, 15.17], [-7.66, 1.19, 15.74], [-6.18, 1.79, 15.96], [-8.62, 0.0, 16.26], [-5.22, 0.6, 16.49], [-6.2, 2.98, 17.06], [-8.07, 4.78, 17.65], [-7.14, 3.59, 18.22], [-8.07, 2.4, 18.79], [-6.2, 4.19, 19.39], [-5.22, 1.19, 19.96], [-8.62, 1.79, 20.18], [-6.18, 0.0, 20.48], [-7.66, 0.6, 20.71], [-8.64, 2.98, 21.28], [-5.61, 4.82, 21.88], [-9.46, 3.7, 22.48], [-5.62, 2.46, 22.98], [-8.45, 4.52, 23.45], [-7.58, 1.43, 24.33], [-6.05, 1.95, 24.44], [-8.47, 0.15, 24.69], [-5.08, 0.72, 24.86], [-5.95, 3.18, 25.47], [-7.89, 4.8, 26.02], [-6.84, 3.63, 26.78], [-7.78, 2.38, 27.22], [-2.81, 2.75, 38.08], [-4.43, 3.86, 37.25], [-6.05, -0.21, 36.36], [-4.42, 2.78, 35.28], [-2.8, 4.07, 34.37], [-4.42, -0.1, 33.4], [-2.82, 2.89, 32.34], [-4.42, 4.13, 31.35], [-5.99, 0.07, 30.49], [-4.55, 2.97, 29.31], [-2.7, 4.05, 28.47], [-4.28, 0.06, 27.52], [-6.05, 2.75, 38.08], [-7.68, 3.86, 37.25], [-9.3, -0.21, 36.36], [-7.67, 2.78, 35.28], [-6.05, 4.07, 34.37], [-7.67, -0.1, 33.4], [-6.05, 2.92, 32.3], [-7.65, 4.21, 31.41], [-9.32, 0.15, 30.68], [-7.78, 3.21, 29.4], [-6.16, 4.44, 28.23], [-7.86, 0.53, 27.93], [-9.3, 2.75, 38.08], [-1.18, 3.86, 37.25], [-2.8, -0.21, 36.36], [-1.17, 2.78, 35.28], [-9.3, 4.07, 34.37], [-1.17, -0.1, 33.4], [-9.28, 2.93, 32.39], [-1.2, 4.17, 31.49], [-2.78, -0.05, 30.41], [-1.03, 3.03, 29.6], [-9.43, 4.63, 28.71], [-1.21, -0.22, 27.3]], "largest_force_eV_per_A": 0.049}, "notes_on_the_results": {"warnings": ["The joined cell has rearranged, moving an atom of Si in SiO₂ by 1.4 Å, and another search could end elsewhere.", "The crystals have begun to react or mix, and the values include that. These atoms have lost at least half of their shortest bonds to their own crystal, and are bonded to the other: 1 O of SiO₂ (from Si to Sc).", "Alone, the slab of SiO₂ has rearranged, moving an atom of Si by 1.8 Å. Its bare levels are that slab's, and the work is measured against it.", "The method joins the film to the table's slab again only where under 0.5 J/m² of work is left, so this joined cell is the search's own, and may not be the lowest. A lower one would have a higher work, and could have another line-up and dipole.", "The comparison with measurements had each search's own bare slabs and joined cell, so it doesn't test a work that is found this way."]}, "run_times": ["structure search with the learned potential PET-MAD and D3 (126 atoms): 532 s on 16 vCPUs (AMD EPYC).", "r²SCAN+rVV10 potentials and edges of a bulk crystal in our DFT code (9 atoms): 8 s on 16 vCPUs (AMD EPYC).", "HSE06 band edges of a bulk crystal in our DFT code (9 atoms): 16 s on 16 vCPUs (AMD EPYC).", "r²SCAN+rVV10 relaxation of a slab in our DFT code, 4 runs (90 to 126 atoms): 180 to 700 s each on 16 vCPUs (AMD EPYC, Intel Xeon).", "r²SCAN+rVV10 single point of a slab in our DFT code, 4 runs (90 to 126 atoms): 65 to 584 s each on 16 vCPUs (Intel Xeon).", "r²SCAN+rVV10 relaxation of a slab in our DFT code (36 atoms): 98 s on 16 vCPUs (AMD EPYC).", "r²SCAN+rVV10 single point of a slab in our DFT code (36 atoms): 105 s on 16 vCPUs (Intel Xeon).", "r²SCAN+rVV10 single point of the table's slab in our DFT code (90 atoms): 188 s on 16 vCPUs (Intel Xeon).", "HSE06 band edges of SiO₂, at listed points and over the zone, in our DFT code (9 atoms): 8 s on 16 vCPUs (AMD EPYC)."]}